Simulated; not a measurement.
{"property": "how strain changes a point defect's energies", "host": "rutile SnO2", "formula": "SnO2", "defect": "F on a site of O paired with Ga on a site of Sn", "symbol": "F_O–Ga_Sn", "method": "Plane-wave PAW DFT, in a supercell of 120 sites with one k-point away from Γ, Gaussian smearing of 0.01 eV and no symmetry, at 0 K and without vibrations, dispersion or spin–orbit coupling. Each charge starts from its own lowest site, structure and spin, which a search of many sites, rebonded shapes and random moves had found in r²SCAN and HSE06, without strain and with an older build. HSE06 relaxed the atoms to 0.005 eV/Å without strain, and to 0.01 at each strain of the series. DD-r²SCAN, r²SCAN and HSEsol each moved the atoms again, without strain. Each method has its own lattice and elastic constants, and its cutoff's middle is 510 eV in HSE06, 570 eV in DD-r²SCAN, 570 eV in r²SCAN and 570 eV in HSEsol. DD-r²SCAN is a dielectric-dependent global hybrid on r²SCAN, whose 24.3% of exact exchange is the inverse of r²SCAN's optical permittivity. G₀W₀ gives only the slope of the host's gap, on r²SCAN's orbitals and lattice and among 4×4×4 k-points, and warned that its gap or screening isn't converged. Each relaxed cell was searched for lower electronic states, with an open shell's net spin held. A strained one starts from the unstrained structure and magnetic order, so another form may come lower under strain. Dipoles come from the stress less the perfect supercell's, averaged over the defect's own symmetry. Charged formation energies have Kumagai and Oba's correction, with r²SCAN's static permittivity and its slope in the strain. Their dipoles take the band edge's own slope, in place of the program's estimated offset.", "known_error": "Against measurements, and as a share of their mean size, HSE06 missed the volumes of 12 dopants in Si, Ge, GaAs and diamond by 20% on average, the pressure shifts of 16 levels in Si, Ge, GaAs and InP by 19%, and the traceless dipoles of 6 defects in Si and diamond by 26%, with every clear sign right. Most of those levels' shifts are largely the band's own. No other host was checked, and so no oxide or nitride.", "definitions": "Strain and stress are positive in tension. The conventional cell's a lies along x and its b in the plane of x and y, and tensors are listed as xx, yy, zz, yz, xz and xy. The elastic dipole is minus the formation energy's slope in the strain, with the atoms' chemical potentials fixed. The relaxation volume is that energy's slope in the pressure, where 1 Å³ is 6.24 meV/GPa. It's the crystal's change of volume at a fixed number of sites. An atom's listed neighbours are only its nearest, and may leave out bonds that are over about a tenth longer. A charged defect's values depend on where its electrons go, and have the Fermi level tied to the valence band's top unless they name the conduction band. Where a strain splits either edge, dipoles and slopes take its mean, while the series takes the highest valence state and the lowest conduction one. Under biaxial strain the crystal is a film on the named plane with a free face, and under uniaxial stress a bar along the named direction with free sides, both by linear elasticity. The values hold only for the printed form and its copies under the host's symmetry. Any form on an unlike site or along an unlike bond wasn't strained, though it can lie close in energy and have slopes of the other sign.", "notes": ["All the methods share a supercell and k-point that needn't have the host's symmetry. Where an unpaired electron has nearly equal orbitals to choose from, that can pick one or turn the dipole.", "r²SCAN has no value for the charge +1, since a carrier spread over the supercell."], "host_crystal": {"space_group": "P4_2/mnm", "a_b_c_Å": {"HSE06": [4.755, 4.755, 3.188], "DD-r²SCAN": [4.721, 4.721, 3.172], "r²SCAN": [4.76, 4.76, 3.201], "HSEsol": [4.718, 4.718, 3.172]}, "volume_per_atom_Å3": {"HSE06": 12.01, "DD-r²SCAN": 11.78, "r²SCAN": 12.08, "HSEsol": 11.77}, "bulk_modulus_GPa": {"HSE06": 206, "DD-r²SCAN": 227, "r²SCAN": 203, "HSEsol": 220}, "elastic_constants_in_HSE06_GPa": {"C11": 259, "C12": 173, "C13": 155, "C33": 454, "C44": 101, "C66": 206}, "band_gap_eV": {"HSE06": 2.94, "DD-r²SCAN": 4.32, "r²SCAN": 1.78, "HSEsol": 3.08}, "gap_under_pressure_meV_per_GPa": {"HSE06": 55.0, "DD-r²SCAN": 53.7, "r²SCAN": 53.5, "HSEsol": 53.4, "G₀W₀": 69.0}, "dipole_to_add_per_unit_charge_for_the_conduction_band_in_HSE06_eV": [10.5, 10.5, 15.2, 0.0, 0.0, 0.0]}, "states": [{"charge": 1, "net_spin_μB": 1, "structure_in_HSE06": {"point_group_within_0.04_Å": "m", "in_words": "One F has 2 Sn at 2.14 to 2.15 Å and 1 Ga at 2.34 Å, and lies on a site of O, which in the perfect crystal has 3 neighbours at a mean 2.06 Å. One Ga has 4 O at 1.88 to 1.97 Å and 1 O at 2.17 Å, and lies 0.31 Å from a site of Sn, which in the perfect crystal has 6 neighbours at a mean 2.06 Å. The largest moments, in μB, are 0.85 on O.", "nearest_atoms_Å": ["F 0.58 -0.58 0.83", "Ga -0.58 0.58 -0.83", "O -1.31 1.31 -2.41", "O -1.27 1.27 0.78", "O -1.71 -1.04 -0.81", "O 1.02 1.73 -0.81", "Sn -0.43 0.43 2.42", "Sn 2.10 -2.10 0.80", "O 0.54 -0.54 -2.31"]}, "Bader_charges_and_volumes_in_HSE06": "F -0.80 e and 12.3 Å³; Ga +2.06 e and 7.5 Å³; the perfect host's O -1.32 e and 13.1 Å³; the perfect host's Sn +2.64 e and 9.8 Å³", "elastic_dipole_eV": {"HSE06": [-3.0, -3.0, -3.6, -0.7, 0.7, -10.6], "DD-r²SCAN": [-3.6, -3.6, -4.2, -0.7, 0.7, -11.2], "HSEsol": [-3.7, -3.7, -4.4, -0.7, 0.7, -10.2]}, "relaxation_volume_Å3": {"HSE06": -2.4, "DD-r²SCAN": -2.6, "HSEsol": -2.8}, "relaxation_volume_with_the_Fermi_level_at_the_conduction_band_Å3": {"HSE06": 6.4, "DD-r²SCAN": 6.0, "HSEsol": 5.8}, "slopes_of_the_formation_energy": {"meV_per_%_of_biaxial_strain": {"(0 0 1)": {"HSE06": 35, "DD-r²SCAN": 43, "HSEsol": 44}}, "meV_per_%_of_strain_under_uniaxial_stress": {"[1 0 0]": {"HSE06": 7, "DD-r²SCAN": 8, "HSEsol": 9}}}}, {"charge": 0, "net_spin_μB": 0, "structure_in_HSE06": {"point_group_within_0.1_Å": "m", "in_words": "One F has 2 Sn at 2.14 to 2.15 Å and 1 Ga at 2.30 Å, and lies on a site of O, which in the perfect crystal has 3 neighbours at a mean 2.06 Å. One Ga has 5 O at 1.90 to 2.00 Å, and lies 0.20 Å from a site of Sn, which in the perfect crystal has 6 neighbours at a mean 2.06 Å.", "nearest_atoms_Å": ["F 0.53 -0.53 0.87", "Ga -0.53 0.53 -0.87", "O -1.36 1.36 -2.36", "O -1.30 1.30 0.78", "O -1.81 -0.99 -0.75", "O 0.99 1.82 -0.75", "O 0.46 -0.47 -2.29", "Sn 2.04 -2.05 0.84", "Sn -0.49 0.49 2.45"]}, "Bader_charges_and_volumes_in_HSE06": "F -0.80 e and 12.2 Å³; Ga +2.06 e and 7.4 Å³", "elastic_dipole_eV": {"HSE06": [-4.5, -4.5, -6.4, -0.6, 0.6, -4.8], "DD-r²SCAN": [-5.2, -5.2, -7.1, -0.5, 0.5, -4.9], "r²SCAN": [-4.9, -4.9, -6.8, -0.5, 0.5, -4.6], "HSEsol": [-5.1, -5.1, -7.0, -0.5, 0.5, -4.7]}, "relaxation_volume_Å3": {"HSE06": -3.7, "DD-r²SCAN": -3.9, "r²SCAN": -4.2, "HSEsol": -3.9}, "slopes_of_the_formation_energy": {"meV_per_%_of_biaxial_strain": {"(0 0 1)": {"HSE06": 46, "DD-r²SCAN": 55, "r²SCAN": 52, "HSEsol": 52}}, "meV_per_%_of_strain_under_uniaxial_stress": {"[1 0 0]": {"HSE06": 10, "DD-r²SCAN": 11, "r²SCAN": 10, "HSEsol": 10}}}}], "levels": [{"transition": "(+1/0)", "above_the_valence_band_eV": {"HSE06": 0.38, "DD-r²SCAN": 1.01, "HSEsol": 0.29}, "growth_of_its_distance_from_the_valence_band_meV_per_GPa": {"HSE06": -8, "DD-r²SCAN": -8, "HSEsol": -7}, "growth_of_its_distance_from_the_conduction_band_meV_per_GPa": {"HSE06": 63, "DD-r²SCAN": 62, "HSEsol": 60}}], "agreement_of_the_methods": "Each of the defect's volumes and slopes has 3 to 4 methods. Of the 9 that aren't close to zero, they agree on every sign, and their range is a median 14% of the largest size. They agree on the order of the charges' volumes.", "series_in_HSE06": {"hydrostatic_pressure": {"volume_change_%": [-1.5, 0.0, 1.5], "pressure_GPa": [3.22, 0.0, -2.96], "band_gap_eV": [3.117, 2.944, 2.778], "charge_+1": {"change_in_formation_energy_meV": [-51, 0, 41], "the_same_at_the_conduction_band_meV": [122, 0, -126], "mean_distance_from_F_to_its_2_nearest_Sn_Å": [2.136, 2.145, 2.153], "mean_distance_from_Ga_to_its_4_nearest_O_Å": [1.918, 1.928, 1.938]}, "charge_0": {"change_in_formation_energy_meV": [-76, 0, 67], "mean_distance_from_F_to_its_2_nearest_Sn_Å": [2.134, 2.143, 2.152], "mean_distance_from_Ga_to_its_5_nearest_O_Å": [1.962, 1.973, 1.984]}, "(+1/0)_above_the_valence_band_eV": [0.355, 0.381, 0.407]}, "biaxial_strain_on_(0 0 1)": {"strain_%": [-2.0, -1.0, 0.0, 1.0, 2.0], "stress_GPa": [-6.99, -3.38, 0.0, 3.14, 6.02], "volume_change_per_unit_strain": 1.32, "band_gap_eV": [3.184, 3.058, 2.944, 2.844, 2.76], "rise_of_the_valence_top_beyond_its_mean_slope_meV": [-8, -2, 0, -2, -9], "charge_+1": {"change_in_formation_energy_meV": [-101, -42, 0, 25, 31], "the_same_at_the_conduction_band_meV": [139, 72, 0, -76, -153], "mean_distance_from_F_to_its_2_nearest_Sn_Å": [2.121, 2.132, 2.145, 2.159, 2.175], "mean_distance_from_Ga_to_its_4_nearest_O_Å": [1.907, 1.917, 1.928, 1.94, 1.953]}, "charge_0": {"change_in_formation_energy_meV": [-122, -53, 0, 37, 58], "mean_distance_from_F_to_its_2_nearest_Sn_Å": [2.12, 2.131, 2.143, 2.157, 2.172], "mean_distance_from_Ga_to_its_5_nearest_O_Å": [1.955, 1.964, 1.973, 1.982, 1.992]}, "(+1/0)_above_the_valence_band_eV": [0.36, 0.369, 0.381, 0.393, 0.408]}, "uniaxial_stress_along_[1 0 0]": {"strain_%": [-1.0, 0.0, 1.0], "stress_GPa": [-1.34, 0.0, 1.36], "volume_change_per_unit_strain": 0.27, "band_gap_eV": [2.968, 2.944, 2.923], "charge_+1": {"change_in_formation_energy_meV": [-11, 0, 4], "the_same_at_the_conduction_band_meV": [13, 0, -17], "mean_distance_from_F_to_its_2_nearest_Sn_Å": [2.142, 2.145, 2.148], "mean_distance_from_Ga_to_its_4_nearest_O_Å": [1.926, 1.928, 1.931]}, "charge_0": {"change_in_formation_energy_meV": [-10, 0, 9], "mean_distance_from_F_to_its_2_nearest_Sn_Å": [2.141, 2.143, 2.146], "mean_distance_from_Ga_to_its_5_nearest_O_Å": [1.971, 1.973, 1.975]}, "(+1/0)_above_the_valence_band_eV": [0.382, 0.381, 0.386]}}, "run_times": ["HSE06 relaxation and search for lower states of the perfect supercell, in the DFT code (120 atoms): 27 s on one H200.", "HSE06 relaxation and search for lower states, in the DFT code, 2 runs (120 atoms): 24 to 28 s each on one H100.", "HSE06 relaxations and searches for lower states under strain of the perfect supercell, in the DFT code, 2 runs (120 atoms): 42 to 43 s each on one H200.", "HSE06 relaxations and searches for lower states under strain of the perfect supercell, in the DFT code (120 atoms): 67 s on one H100.", "HSE06 relaxations and searches for lower states under strain, in the DFT code, 2 runs (120 atoms): 143 to 167 s each on one H100.", "DD-r²SCAN relaxation and search for lower states of the perfect supercell, in the DFT code (120 atoms): 31 s on one H200.", "DD-r²SCAN relaxation and search for lower states, in the DFT code, 2 runs (120 atoms): 31 to 34 s each on one H100.", "r²SCAN relaxation and search for lower states of the perfect supercell, in the DFT code (120 atoms): 69 s on 8 vCPUs (AMD EPYC).", "r²SCAN relaxation and search for lower states, in the DFT code, 2 runs (120 atoms): 114 to 211 s each on 8 vCPUs (Intel Xeon).", "HSEsol relaxation and search for lower states of the perfect supercell, in the DFT code (120 atoms): 30 s on one H200.", "HSEsol relaxation and search for lower states, in the DFT code, 2 runs (120 atoms): 34 to 37 s each on one H100."]}